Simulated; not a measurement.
{"formula": "Pt3Ge", "space_group": "Imma", "property": "Bader charges", "method": {"name": "r²SCAN, with Bader's analysis of the density", "program": "our DFT code", "known_error": "In our tests on over 100 crystals, our DFT code's and VASP's mean charges of an element differed by 0.01 e in the median, and by about 0.3 e at most, in perchlorates, where our DFT code's match a calculation with all the electrons."}, "notes": ["A Bader charge is not an oxidation state: in a salt it's usually smaller, and in an alloy it also counts how the atoms share the space.", "Our own script averages the atoms' charges, and gives any maximum of the density on a bond between two like atoms of a non-metal or metalloid to those atoms.", "Electrons between the atoms, as in an electride, count as an atom's unless the density has a maximum there.", "The values leave out spin–orbit coupling."], "caution": "The crystal's structure or ground state is in some doubt; see the notes after the results.", "structure": {"cell": {"a": 5.638, "b": 8.014, "c": 5.436}, "sites": [["Pt", "4e", 0, 0.25, 0.0881], ["Pt", "8g", 0.25, 0.5348, 0.25], ["Ge", "4e", 0, 0.25, 0.534]], "relaxed_in": "r²SCAN", "starting_structure": "a guess, made by putting other elements into another crystal's structure, and relaxing or resizing it with learned potentials"}, "values": {"mean_charges_e": {"Pt": -0.3, "Ge": 0.91}, "mean_basin_volumes_Å3": {"Pt": 16.8, "Ge": 11.2}}, "ground_state": {"method": "r²SCAN", "program": "our DFT code", "energy_above_hull_meV_per_atom": 9, "magnetic_order": "none"}, "notes_on_the_results": {"notes": ["The remaining notes are on the crystal's structure and ground state.", "Another structure of this formula, one built by analogy with a form of Pt₃Si, in space group C2/m, lies 6 meV per atom below the crystal."]}, "run_times": {"this_property": ["Our DFT code, r²SCAN single point with Bader charges (8 atoms, 9×9×9 k-mesh): 29 s on 4 vCPUs (AMD EPYC)."]}}